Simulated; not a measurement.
{"material": "I4₁/a CaMoO₄(001) on Cmcm Gd₃NbO₇(010)", "family": "junctions of semiconductors and insulators", "design": {"substrate": "Gd3NbO7", "film": "CaMoO4", "fit": 1}, "method": "One abrupt interface between two stoichiometric slabs in vacuum, at 0 K, with the film strained to the substrate. Indices are on the axes of each space group's standard setting. Each crystal was relaxed beforehand in r²SCAN+rVV10 in VASP. The learned potential PET-MAD ranked its faces and endings, and with D3 chose the arrangement, and but for magnetic metals and some other magnets set the film's thinning and inner displacements and each slab's far face, which DFT holds as they are. r²SCAN+rVV10 in our DFT code (PAW, 480 eV, dipole correction) relaxed up to 6 Å on each side of the interface, and the same atoms of each slab alone, for up to three pairs of endings. The values are those of the pair with the highest work of separation less the cost of its two cuts, which is the potential's less what the bare slabs gain in DFT. Band edges are those of the unstrained bulk crystals in HSE06, plus any spin–orbit shift from r²SCAN in VASP, lined up by the atoms' potentials in each slab's middle, and followed to the interface along any field there.", "check_against_measurements": {"summary": "The valence offsets were compared with published measurements on 103 pairs, whatever face was measured, and the conduction offsets on 40, many of them derived from measured gaps. They were 0.91 and 0.93 eV off (root mean square). Half of the valence offsets were within 0.38 eV, but 19 missed by over 1 eV, and the worst by 3.9 eV. Sorted afterwards, those with a face that is said to be made neutral by a partly filled plane, or with a warning of a field, did no better than predicting no change, and those with a gap of over 6 eV were about 1.2 eV off. The work and the dipole are unchecked. About a fifth of the library was added after this comparison: most of its magnets, ordered alloys and semimetals, every crystal of over 24 atoms, and those with Pr, Nd or a noble gas.", "properties": {"valence offset": {"bar": "missed, with a mean error in a change of 0.92 eV, against a bar of 0.35 and 1.76 for predicting no change", "least_change_taken_as_resolved": "0.95 eV"}, "conduction offset": {"bar": "missed, with a mean error in a change of 0.70 eV, against a bar of 0.35 and 1.42 for predicting no change", "least_change_taken_as_resolved": "0.95 eV"}}}, "known_limit": "Where our DFT code holds a lanthanide's 4f shell in the core, it uses pslibrary's PAW files with an added f projector. That projector was set by agreement with VASP, so a repeat in VASP isn't wholly independent. Our DFT code often warns that a k-mesh, which is shifted off Γ, lacks the crystal's symmetry. For 107 bulk crystals with that warning, the HSE06 gaps were within 0.1 eV of VASP's. Its effect on the slabs is untested.", "warnings": ["The 4f electrons of Gd are held in the core, as for a trivalent atom, by pslibrary's PAW files with an added f projector that was set by agreement with VASP.", "Nothing tests how far the two crystals would react in time, or whether this interface could be grown. Other faces, endings or oxygen contents can give very different values."], "caution": "Some of these results are doubtful; see the notes after them.", "substrate": {"formula": "Gd3NbO7", "space_group": "Cmcm", "lattice_lengths_A": [7.429, 10.543, 7.512], "face": "(010)", "cells_in_the_ending": 1, "outer_planes_before_relaxing": "O, Gd₂ at 1.4 Å, O₅ at 2.5 Å (the cut goes through a plane of O₆, and leaves it partly filled, with O)", "on_the_relaxed_bare_face": "each element's outermost atom lies at a depth of 0.0 Å for O, 1.3 Å for Gd and 3.6 Å for Nb", "hse06_gap_eV": 4.26, "r2scan_rvv10_gap_without_spin_orbit_coupling_eV": 3.24, "spin_orbit_coupling_included": true, "bare_ionisation_energy_eV": 6.92, "bare_electron_affinity_eV": 2.66}, "film": {"formula": "CaMoO4", "space_group": "I4_1/a", "lattice_lengths_A": [5.209, 5.209, 11.305], "face": "(001)", "cells_in_the_ending": 1, "outer_planes_before_relaxing": "O₂, CaMo at 1.0 Å, O₂ at 1.9 Å, O₂ at 2.8 Å", "on_the_relaxed_bare_face": "each element's outermost atom lies at a depth of 0.0 Å for O, 1.0 Å for Mo and 1.0 Å for Ca", "note": "The lattice lengths are the unstrained crystal's, and the bare levels the strained film's.", "hse06_gap_eV": 4.82, "r2scan_rvv10_gap_without_spin_orbit_coupling_eV": 3.75, "spin_orbit_coupling_included": true, "bare_ionisation_energy_eV": 8.52, "bare_electron_affinity_eV": 3.7}, "fit": "2 cells of CaMoO₄(001) on 1 of Gd₃NbO₇(010), with [1-10] along [100], in 55.8 Å² and 172 atoms; the film is strained by +2.0% and +0.9% in the plane and −1.1% along its normal", "values": {"valence_offset_eV": -1.99, "conduction_offset_eV": -1.43, "work_of_separation_J_per_m2": 0.9, "shortest_distance_across_A": 2.16, "interface_dipole_eV": -0.39, "alignment": "staggered (type II), with the lower conduction edge in CaMoO₄ and the higher valence edge in Gd₃NbO₇"}, "standard_errors": {}, "definitions": {"valence_offset_eV": "The film's valence edge less the substrate's.", "conduction_offset_eV": "The film's conduction edge less the substrate's.", "work_of_separation_J_per_m2": "The energy to part the interface into two relaxed slabs, with the film still strained.", "shortest_distance_across_A": "The shortest distance between an atom of the substrate and one of the film.", "interface_dipole_eV": "How far joining raises the film's levels against the substrate's, from where a common vacuum level puts them."}, "search": ["the learned potential PET-MAD, with D3's dispersion, relaxed 32 placings, and has a work of separation of 0.95 J/m² for this one", "Gd₃NbO₇ ends, before relaxing and in one cell of its face, in O, Gd₂ at 1.4 Å, O₅ at 2.5 Å (the cut goes through a plane of O₆, and leaves it partly filled, with O)", "CaMoO₄ ends, before relaxing and in one cell of its face, in O₂, CaMo at 1.0 Å, O₂ at 1.9 Å, O₂ at 2.8 Å", "the potential has no spin, and was given Y in place of Gd"], "other_endings": [], "bonding": "shortest distance across 2.16 Å (Ca–O, the film's atom first); contacts within 1.17 times their covalent radii and 0.7 Å of both atoms' shortest: Ca–O 1.8 per nm² at 2.16 Å, O–Gd 3.6 per nm² at 2.41–2.42 Å", "structure": {"cell_A": [[7.429, 0.0, 0.0], [0.0, 7.512, 0.0], [0.0, 0.0, 56.0]], "symbols": "O Gd Gd O O O O O O Gd Gd Nb Nb O O O O O O O Gd Gd Gd Gd O O O O O O O Gd Gd Nb Nb O O O O O O O Gd Gd Gd Gd O O O O O O O Gd Gd Nb Nb O O O O O O O Gd Gd Gd Gd O O O O O O O Gd Gd Nb Nb O O O O O O Gd Gd O O O Ca Mo O O O O Ca Mo O O O O Ca Mo O O O O Ca Mo O O O O Ca Mo O O O O Ca Mo O O O O Ca Mo O O O O Ca Mo O O O O Ca Mo O O O O Ca Mo O O O O Ca Mo O O O O Ca Mo O O O O Ca Mo O O O O Ca Mo O O", "substrate_atoms": 88, "positions_from_the_learned_potential_A": [[7.34, 5.63, 6.85], [5.76, 5.65, 8.18], [1.55, 5.61, 8.11], [3.64, 5.62, 8.88], [5.79, 0.14, 9.21], [5.8, 3.64, 9.16], [1.54, 0.11, 9.11], [1.53, 3.6, 9.13], [7.4, 5.63, 9.76], [3.73, 3.89, 10.43], [3.46, 7.41, 10.38], [7.41, 3.69, 10.29], [7.36, 0.06, 10.3], [7.43, 1.88, 11.07], [1.55, 7.33, 11.67], [1.43, 4.0, 11.7], [6.2, 7.24, 11.81], [5.97, 3.97, 11.72], [3.72, 1.88, 11.48], [3.73, 5.66, 11.73], [1.72, 1.89, 12.77], [5.71, 1.87, 12.77], [1.94, 5.66, 13.13], [5.48, 5.61, 13.15], [0.0, 1.88, 14.15], [0.0, 5.63, 14.21], [2.26, 0.24, 14.27], [2.26, 3.52, 14.27], [5.17, 0.24, 14.27], [5.17, 3.52, 14.27], [3.71, 5.63, 14.88], [0.0, 3.76, 15.58], [0.0, 0.0, 15.58], [3.71, 3.76, 15.58], [3.71, 0.0, 15.58], [3.71, 1.88, 16.28], [5.17, 7.27, 16.88], [5.17, 3.99, 16.88], [2.26, 7.27, 16.88], [2.26, 3.99, 16.88], [0.0, 1.88, 16.94], [0.0, 5.63, 17.01], [5.44, 1.88, 18.02], [1.99, 1.88, 18.02], [5.7, 5.63, 18.41], [1.72, 5.63, 18.41], [3.71, 1.88, 19.42], [3.71, 5.63, 19.48], [5.97, 0.24, 19.55], [5.97, 3.52, 19.55], [1.46, 0.24, 19.55], [1.46, 3.52, 19.55], [0.0, 5.63, 20.15], [3.71, 3.76, 20.85], [3.71, 0.0, 20.85], [0.0, 3.76, 20.85], [0.0, 0.0, 20.85], [0.0, 1.88, 21.55], [1.46, 7.27, 22.15], [1.46, 3.99, 22.15], [5.97, 7.27, 22.15], [5.97, 3.99, 22.15], [3.71, 1.88, 22.22], [3.71, 5.63, 22.28], [1.77, 1.84, 23.29], [5.65, 1.91, 23.3], [2.0, 5.61, 23.68], [5.43, 5.67, 23.68], [0.0, 1.89, 24.66], [0.0, 5.62, 24.94], [2.17, 0.17, 24.74], [2.49, 3.46, 24.65], [4.96, 0.29, 24.64], [5.27, 3.58, 24.77], [3.72, 5.64, 25.39], [7.17, 3.63, 26.03], [0.24, 0.12, 26.01], [3.69, 3.81, 26.15], [3.73, 7.47, 26.17], [3.7, 1.88, 26.72], [5.31, 7.33, 27.23], [5.28, 3.8, 27.37], [2.13, 7.43, 27.3], [2.14, 3.96, 27.25], [0.01, 1.86, 27.44], [5.39, 1.74, 28.37], [2.04, 2.01, 28.34], [3.67, 1.44, 29.62], [1.23, 0.9, 49.15], [4.11, 0.52, 49.15], [6.39, 0.71, 48.12], [6.39, 4.47, 48.17], [6.67, 6.03, 47.29], [6.11, 2.91, 47.29], [0.53, 1.09, 46.37], [4.82, 0.33, 46.37], [4.53, 2.59, 45.44], [0.82, 2.59, 45.44], [5.98, 6.02, 44.46], [6.8, 2.91, 44.46], [4.94, 1.03, 43.59], [0.41, 0.39, 43.59], [6.39, 4.47, 42.62], [6.39, 0.71, 42.61], [6.71, 2.17, 41.64], [6.08, 6.77, 41.63], [4.22, 1.13, 40.8], [1.14, 0.29, 40.79], [0.82, 2.59, 39.82], [4.53, 2.59, 39.83], [5.98, 2.27, 38.85], [6.8, 6.66, 38.84], [1.23, 1.03, 38.0], [4.12, 0.39, 38.0], [6.39, 0.71, 37.02], [6.39, 4.47, 37.01], [6.71, 5.93, 36.05], [6.08, 3.01, 36.04], [0.49, 1.14, 35.14], [4.87, 0.3, 35.21], [4.52, 2.61, 34.21], [0.81, 2.61, 34.2], [5.98, 5.98, 33.27], [6.76, 2.89, 33.22], [4.96, 0.95, 32.51], [0.53, 0.41, 32.32], [6.35, 4.45, 31.5], [6.41, 0.67, 31.49], [6.56, 2.09, 30.4], [6.16, 6.76, 30.52], [4.95, 4.66, 49.15], [0.39, 4.27, 49.15], [2.67, 4.47, 48.12], [2.67, 0.71, 48.17], [2.95, 2.27, 47.29], [2.4, 6.66, 47.29], [4.25, 4.85, 46.37], [1.11, 4.09, 46.37], [0.82, 6.34, 45.44], [4.53, 6.34, 45.44], [2.27, 2.26, 44.46], [3.09, 6.67, 44.46], [1.23, 4.78, 43.59], [4.12, 4.14, 43.59], [2.68, 0.71, 42.62], [2.68, 4.47, 42.61], [3.0, 5.93, 41.64], [2.36, 3.01, 41.63], [0.5, 4.89, 40.8], [4.85, 4.05, 40.79], [4.53, 6.34, 39.82], [0.82, 6.35, 39.83], [2.27, 6.02, 38.85], [3.09, 2.91, 38.84], [4.94, 4.78, 38.0], [0.41, 4.14, 38.0], [2.68, 4.47, 37.02], [2.68, 0.71, 37.01], [3.0, 2.17, 36.05], [2.36, 6.77, 36.04], [4.2, 4.85, 35.16], [1.14, 4.05, 35.18], [0.82, 6.36, 34.24], [4.54, 6.34, 34.26], [2.28, 2.31, 33.23], [3.09, 6.6, 33.28], [1.08, 4.87, 32.44], [4.08, 4.05, 32.0], [2.84, 0.68, 31.51], [2.48, 4.57, 31.34], [2.7, 6.05, 30.47], [1.78, 3.36, 30.26]], "relaxed_positions_A": [[7.34, 5.63, 6.85], [5.76, 5.65, 8.18], [1.55, 5.61, 8.11], [3.64, 5.62, 8.88], [5.79, 0.14, 9.21], [5.8, 3.64, 9.16], [1.54, 0.11, 9.11], [1.53, 3.6, 9.13], [7.4, 5.63, 9.76], [3.73, 3.89, 10.43], [3.46, 7.41, 10.38], [7.41, 3.69, 10.29], [7.36, 0.06, 10.3], [7.43, 1.88, 11.07], [1.55, 7.33, 11.67], [1.43, 4.0, 11.7], [6.2, 7.24, 11.81], [5.97, 3.97, 11.72], [3.72, 1.88, 11.48], [3.73, 5.66, 11.73], [1.72, 1.89, 12.77], [5.71, 1.87, 12.77], [1.94, 5.66, 13.13], [5.48, 5.61, 13.15], [0.0, 1.88, 14.15], [0.0, 5.63, 14.21], [2.26, 0.24, 14.27], [2.26, 3.52, 14.27], [5.17, 0.24, 14.27], [5.17, 3.52, 14.27], [3.71, 5.63, 14.88], [0.0, 3.76, 15.58], [0.0, 0.0, 15.58], [3.71, 3.76, 15.58], [3.71, 0.0, 15.58], [3.71, 1.88, 16.28], [5.17, 7.27, 16.88], [5.17, 3.99, 16.88], [2.26, 7.27, 16.88], [2.26, 3.99, 16.88], [0.0, 1.88, 16.94], [0.0, 5.63, 17.01], [5.44, 1.88, 18.02], [1.99, 1.88, 18.02], [5.7, 5.63, 18.41], [1.72, 5.63, 18.41], [3.71, 1.88, 19.42], [3.71, 5.63, 19.48], [5.97, 0.24, 19.55], [5.97, 3.52, 19.55], [1.46, 0.24, 19.55], [1.46, 3.52, 19.55], [0.0, 5.63, 20.15], [3.71, 3.76, 20.85], [3.71, 0.0, 20.85], [0.0, 3.76, 20.85], [0.0, 0.0, 20.85], [0.0, 1.88, 21.55], [1.46, 7.27, 22.15], [1.46, 3.99, 22.15], [5.97, 7.27, 22.15], [5.97, 3.99, 22.15], [3.71, 1.88, 22.22], [3.71, 5.63, 22.28], [1.76, 1.85, 23.28], [5.67, 1.9, 23.29], [2.0, 5.6, 23.7], [5.43, 5.67, 23.7], [0.0, 1.88, 24.72], [0.0, 5.62, 24.95], [2.19, 0.19, 24.79], [2.46, 3.46, 24.71], [4.97, 0.29, 24.69], [5.25, 3.57, 24.82], [3.72, 5.63, 25.45], [7.22, 3.64, 26.08], [0.2, 0.11, 26.06], [3.71, 3.8, 26.18], [3.71, 7.47, 26.19], [3.7, 1.88, 26.8], [5.31, 7.32, 27.26], [5.29, 3.81, 27.43], [2.13, 7.42, 27.35], [2.15, 3.96, 27.3], [0.02, 1.85, 27.53], [5.39, 1.73, 28.42], [2.05, 2.02, 28.4], [3.69, 1.44, 29.77], [1.22, 0.93, 49.2], [4.1, 0.54, 49.21], [6.38, 0.73, 48.17], [6.37, 4.49, 48.23], [6.66, 6.05, 47.35], [6.1, 2.93, 47.34], [0.52, 1.11, 46.43], [4.81, 0.35, 46.43], [4.52, 2.61, 45.5], [0.81, 2.61, 45.49], [5.97, 6.04, 44.52], [6.79, 2.93, 44.52], [4.93, 1.05, 43.65], [0.4, 0.41, 43.65], [6.38, 4.49, 42.68], [6.38, 0.73, 42.66], [6.7, 2.19, 41.7], [6.06, 6.79, 41.69], [4.21, 1.15, 40.86], [1.13, 0.32, 40.85], [0.81, 2.61, 39.87], [4.52, 2.61, 39.89], [5.97, 2.29, 38.9], [6.79, 6.69, 38.9], [1.22, 1.05, 38.06], [4.11, 0.41, 38.05], [6.38, 0.73, 37.08], [6.38, 4.49, 37.07], [6.7, 5.95, 36.11], [6.06, 3.03, 36.1], [0.48, 1.16, 35.23], [4.85, 0.31, 35.3], [4.51, 2.64, 34.25], [0.8, 2.63, 34.28], [5.97, 5.99, 33.35], [6.75, 2.91, 33.3], [4.94, 0.95, 32.62], [0.51, 0.43, 32.43], [6.35, 4.47, 31.56], [6.39, 0.69, 31.59], [6.57, 2.11, 30.51], [6.16, 6.78, 30.6], [4.93, 4.68, 49.2], [0.38, 4.29, 49.21], [2.66, 4.49, 48.17], [2.66, 0.73, 48.23], [2.94, 2.29, 47.35], [2.39, 6.68, 47.34], [4.23, 4.87, 46.43], [1.1, 4.11, 46.43], [0.81, 6.37, 45.5], [4.52, 6.37, 45.49], [2.26, 2.29, 44.52], [3.07, 6.69, 44.52], [1.22, 4.8, 43.65], [4.11, 4.17, 43.65], [2.66, 0.73, 42.68], [2.66, 4.49, 42.66], [2.99, 5.95, 41.7], [2.35, 3.03, 41.69], [0.49, 4.91, 40.86], [4.84, 4.07, 40.85], [4.52, 6.37, 39.87], [0.81, 6.37, 39.89], [2.25, 6.04, 38.9], [3.08, 2.93, 38.9], [4.93, 4.8, 38.06], [0.4, 4.17, 38.05], [2.66, 4.49, 37.08], [2.66, 0.73, 37.07], [2.99, 2.19, 36.11], [2.35, 6.79, 36.1], [4.2, 4.87, 35.25], [1.12, 4.07, 35.27], [0.81, 6.38, 34.29], [4.54, 6.36, 34.33], [2.26, 2.34, 33.31], [3.08, 6.59, 33.36], [1.07, 4.87, 32.55], [4.1, 4.06, 32.13], [2.83, 0.69, 31.6], [2.49, 4.58, 31.46], [2.72, 6.05, 30.58], [1.81, 3.38, 30.37]], "largest_force_eV_per_A": 0.026}, "notes_on_the_results": {"warnings": ["Gd₃NbO₇'s bare levels, and so the dipole, are those of its partly filled plane, and may be far from a real surface's. So may the line-up, where the crystals hardly bond.", "In the slab of CaMoO₄, the elements' potentials have shifted from the bulk's by amounts that differ by 0.26 eV, and their mean places its edges."]}, "run_times": ["structure search with the learned potential PET-MAD and D3 (172 atoms): 418 s on 16 vCPUs (Intel Xeon).", "r²SCAN+rVV10 potentials and edges of a bulk crystal in our DFT code (22 atoms): 8 s on 16 vCPUs (AMD EPYC).", "HSE06 band edges of a bulk crystal in our DFT code (22 atoms): 48 s on 60 vCPUs (AMD EPYC).", "r²SCAN+rVV10 potentials and edges of a bulk crystal in our DFT code (12 atoms): 6 s on 16 vCPUs (AMD EPYC).", "HSE06 band edges of a bulk crystal in our DFT code (12 atoms): 10 s on 16 vCPUs (AMD EPYC).", "r²SCAN+rVV10 relaxation of a slab in our DFT code, 2 runs (88 to 172 atoms): 275 to 4,150 s each on 16 vCPUs (Intel Xeon).", "r²SCAN+rVV10 single point of a slab in our DFT code, 2 runs (88 to 172 atoms): 317 to 1,868 s each on 16 vCPUs (Intel Xeon).", "r²SCAN+rVV10 relaxation of a slab in our DFT code (84 atoms): 61 s on 16 vCPUs (Intel Xeon).", "r²SCAN+rVV10 single point of a slab in our DFT code (84 atoms): 68 s on 16 vCPUs (Intel Xeon)."]}